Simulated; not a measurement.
{"material": "Pbcn FeAl₃Si₂(001) on Pbcn CaB₂O₄(101)", "family": "metals on semiconductors and insulators", "design": {"substrate": "CaB2O4", "film": "FeAl3Si2", "fit": 1}, "method": "One abrupt interface between two stoichiometric slabs in vacuum, at 0 K, with the film strained to the substrate. Indices are on the axes of each space group's standard setting. Each crystal was relaxed beforehand in r²SCAN+rVV10 in VASP. The learned potential PET-MAD ranked its faces and endings, and with D3 chose the arrangement, and but for magnetic metals and some other magnets set the film's thinning and inner displacements and each slab's far face, which DFT holds as they are. r²SCAN+rVV10 in our DFT code (PAW, 480 eV, dipole correction) relaxed up to 6 Å on each side of the interface, and the same atoms of each slab alone, for up to three pairs of endings. The values are those of the pair with the highest work of separation less the cost of its two cuts, which is the potential's less what the bare slabs gain in DFT. That pair's bare film is then compared, by its shape, with a table, made once beforehand, of the substrates that this library's calculations relaxed for the same cut of its face. Here the most like of them lies clearly above the lowest in a cell that tiles this one, of those with no more paired anions. So the film is also started from that lowest slab, strained to fit, and relaxed and run in the same way as the search's. It ends 0.19 J/m² lower, so the work of separation, the film's bare levels and the dipole are that film's. Band edges are those of the unstrained bulk crystals in HSE06, plus any spin–orbit shift, lined up by the atoms' potentials in each slab's middle, and followed to the interface along any field there.", "check_against_measurements": {"summary": "The barriers were compared with published measurements on 249 pairs, whatever face was measured and with a pair's two barriers related by its measured gap, and were 0.45 eV off for electrons and 0.53 for holes (root mean square), with the largest misses on wide gaps. Their differences between two substrates under one metal beat predicting none, though for electrons only narrowly without the gaps of over 5 eV, but those between two metals on one substrate didn't: they were 0.44 eV off against 0.38, though 70% of those measured at 0.2 eV or more had the right sign. The works were compared with those of 62 pairs, mostly from liquid drops on ceramics or glass and then raised by 28% (the median by which the solid metals' calculated surface energies exceed their liquids' measured surface tensions), and were 0.76 J/m² too high on average, most of all on nitrides, SiC and diamond, and their differences were worse than predicting none (1.04 against 0.54 J/m²). The dipole is unchecked. Where two metals' barriers were calculated to differ by 0.65 eV or more, the measured difference was typically a third of that, so a ranking of metals is the calculation's, and may not hold in real contacts. The 25 electron barriers that were calculated at 0.6 eV or less, with 1.5 eV or more for holes, were 0.5 eV too low on average. About a fifth of the library was added after this comparison: most of its magnets, ordered alloys and semimetals, every crystal of over 24 atoms, and those with Pr, Nd or a noble gas. Eleven electron barriers with those metals, seven of them Cr's, were then 0.77 eV off, or 0.43 without Cr on BN, which was 2.2 eV too low. Three more were stopped unfinished.", "properties": {"electron barrier": {"bar": "missed, with an error in a change of substrate of 0.63 eV, against a bar of 0.40 and 1.31 for predicting no change", "least_change_taken_as_resolved": "0.65 eV"}, "hole barrier": {"bar": "missed, with an error in a change of substrate of 0.80 eV, against a bar of 0.40 and 1.71 for predicting no change", "least_change_taken_as_resolved": "0.8 eV"}}, "failed": {"a barrier's change between two metals on one substrate": "an error of 0.44 eV, against a bar of 0.40 and 0.38 for predicting no change", "work of separation": "an error in a change of 1.04 J/m², against a bar of 0.45 and 0.54 for predicting no change"}}, "known_limit": "Against measurements of liquid metals on crystals with a gap, this method's works of separation did worse than predicting no change. They are those of ideal, clean faces, and can be many times the measured ones, above all on diamond, SiC and nitrides.", "warnings": ["Only those faces of CaB₂O₄ that have small cells were tried, so it may have one of lower energy.", "Nothing tests how far the two crystals would react in time, or whether this interface could be grown. Other faces, endings or oxygen contents can give very different values."], "caution": "Some of these results are doubtful; see the notes after them.", "substrate": {"formula": "CaB2O4", "space_group": "Pbcn", "lattice_lengths_A": [11.622, 4.276, 6.104], "face": "(101)", "cells_in_the_ending": 1, "outer_planes_before_relaxing": "O, BO at 0.4 Å, BO₂ at 0.9 Å, Ca₂ at 1.4 Å (the cut goes through a plane of BO₂, and leaves it partly filled, with BO)", "on_the_relaxed_bare_face": "each element's outermost atom lies at a depth of 0.0 Å for O, 0.3 Å for B and 1.4 Å for Ca", "hse06_gap_eV": 7.22, "r2scan_rvv10_gap_without_spin_orbit_coupling_eV": 5.96, "spin_orbit_coupling_included": false, "bare_ionisation_energy_eV": 8.23, "bare_electron_affinity_eV": 1.01}, "film": {"formula": "FeAl3Si2", "space_group": "Pbcn", "lattice_lengths_A": [6.012, 6.014, 9.382], "face": "(001)", "cells_in_the_ending": 1, "outer_planes_before_relaxing": "Al₂, Al₂Si₂ at 1.4 Å, Fe₂ at 2.3 Å", "on_the_relaxed_bare_face": "each element's outermost atom lies at a depth of 0.0 Å for Al, 0.5 Å for Si and 3.0 Å for Fe", "note": "The lattice lengths are the unstrained crystal's, and the bare levels the strained film's.", "bare_work_function_eV": 4.5}, "fit": "3 cells of FeAl₃Si₂(001) on 2 of CaB₂O₄(101), with [110] along [010], in 112.3 Å² and 304 atoms; the film is strained by +2.9% and +0.6% in the plane and −0.5% along its normal", "values": {"electron_barrier_eV": 1.93, "hole_barrier_eV": 5.28, "work_of_separation_J_per_m2": 0.99, "shortest_distance_across_A": 1.8, "interface_dipole_eV": 1.56}, "standard_errors": {}, "definitions": {"electron_barrier_eV": "The substrate's conduction edge less the Fermi level.", "hole_barrier_eV": "The Fermi level less the substrate's valence edge.", "work_of_separation_J_per_m2": "The energy to part the interface into two relaxed slabs, with the film still strained.", "shortest_distance_across_A": "The shortest distance between an atom of the substrate and one of the film.", "interface_dipole_eV": "How far joining raises the film's levels against the substrate's, from where a common vacuum level puts them."}, "search": ["the learned potential PET-MAD, with D3's dispersion, relaxed 96 placings of 3 pairs of endings, and has a work of separation of 1.39 J/m² for this one, against its own bare slabs", "CaB₂O₄ ends, before relaxing and in one cell of its face, in O, BO at 0.4 Å, BO₂ at 0.9 Å, Ca₂ at 1.4 Å (the cut goes through a plane of BO₂, and leaves it partly filled, with BO)", "FeAl₃Si₂ ends, before relaxing and in one cell of its face, in Al₂, Al₂Si₂ at 1.4 Å, Fe₂ at 2.3 Å"], "other_endings": ["with FeAl₃Si₂ ending in Al, Al₂Si₂ at 1.4 Å, Fe₂ at 2.3 Å (the cut goes through a plane of Al₂, and leaves it partly filled, with Al), the search's own cells rank 0.24 J/m² behind in the same DFT, and that pair was taken no further", "with FeAl₃Si₂ ending in Al₂Si₂, Fe₂ at 1.1 Å, Al₂Si₂ at 2.0 Å, the search's own cells rank 0.42 J/m² behind in the same DFT, and that pair was taken no further"], "bonding": "shortest distance across 1.80 Å (Al–O, the film's atom first); contacts within 1.17 times their covalent radii and 0.7 Å of both atoms' shortest: Al–O 5.3 per nm² at 1.80–2.11 Å, Si–B 0.9 per nm² at 2.20 Å, Al–Ca 3.6 per nm² at 3.27–3.47 Å", "structure": {"cell_A": [[-8.553, 0.0, 0.0], [-4.276, -13.127, 0.0], [0.0, 0.0, 46.08]], "symbols": "O O B O O B Ca Ca B O O B O O O O B O O B Ca Ca B O O B O O O O B O O B Ca Ca B O O B O O O O B O O B Ca Ca B O O B O O O O B O O B Ca Ca B O O B O O O O B O O B Ca Ca B O O B O O O O B O O B Ca Ca B O O B O O O O B O O B Ca Ca B O O B O O O O B O O B Ca Ca B O O B O O O O B O O B Ca Ca B O O B O O O O B O O B Ca Ca B O O B O O O O B O O B Ca Ca B O O B O O O O B O O B Ca Ca B O O B O O O O B O O B Ca Ca B O O B O O Al Al Si Si Fe Fe Si Si Al Al Al Al Al Al Si Si Fe Fe Si Si Al Al Al Al Al Al Si Si Fe Fe Si Si Al Al Al Al Al Al Si Si Fe Fe Si Si Al Al Al Al Al Al Si Si Fe Fe Si Si Al Al Al Al Al Al Si Si Fe Fe Si Si Al Al Al Al Al Al Si Si Fe Fe Si Si Al Al Al Al Al Al Si Si Fe Fe Si Si Al Al Al Al Al Al Si Si Fe Fe Si Si Al Al Al Al", "substrate_atoms": 196, "positions_from_the_learned_potential_A": [[-7.39, -8.44, 7.09], [-4.89, -6.91, 6.8], [-7.83, -7.21, 7.01], [-7.03, -6.05, 7.22], [-5.24, -2.64, 7.86], [-5.67, -6.1, 7.55], [-7.57, -3.89, 8.17], [-7.38, -10.14, 8.36], [-5.65, -1.58, 8.51], [-5.26, -5.29, 8.55], [-7.04, -1.44, 8.72], [-7.8, -0.33, 9.03], [-4.9, -0.55, 9.1], [-5.34, -9.97, 9.39], [-7.36, -12.23, 9.31], [-7.84, -8.67, 10.09], [-4.95, -8.82, 9.96], [-5.7, -7.78, 10.43], [-7.57, -3.94, 10.46], [-7.08, -7.63, 10.6], [-5.25, -5.27, 10.81], [-5.45, -11.9, 10.78], [-7.13, -2.95, 11.21], [-7.52, -6.56, 11.24], [-5.75, -2.86, 11.43], [-4.99, -1.77, 11.83], [-7.89, -1.98, 11.87], [-7.41, -11.43, 12.1], [-5.43, -0.58, 12.2], [-4.95, -10.04, 12.5], [-7.84, -10.26, 12.54], [-7.09, -9.17, 12.96], [-5.26, -5.41, 13.15], [-5.7, -9.07, 13.16], [-7.58, -6.74, 13.53], [-7.39, -0.18, 13.53], [-5.7, -4.41, 13.9], [-5.26, -8.07, 13.91], [-7.09, -4.31, 14.1], [-7.84, -3.22, 14.53], [-4.95, -3.44, 14.56], [-5.43, -12.86, 14.85], [-7.4, -2.04, 14.92], [-7.88, -11.46, 15.21], [-4.99, -11.68, 15.24], [-5.74, -10.59, 15.66], [-7.57, -6.83, 15.85], [-7.13, -10.49, 15.86], [-5.25, -8.16, 16.23], [-5.44, -1.6, 16.23], [-7.13, -5.83, 16.61], [-7.57, -9.49, 16.62], [-5.74, -5.73, 16.8], [-4.99, -4.64, 17.23], [-7.88, -4.86, 17.26], [-7.4, -1.15, 17.55], [-5.43, -3.46, 17.62], [-4.95, -12.88, 17.91], [-7.84, -13.1, 17.94], [-7.09, -12.01, 18.37], [-5.26, -8.25, 18.56], [-5.7, -11.91, 18.57], [-7.58, -9.58, 18.94], [-7.39, -3.02, 18.94], [-5.7, -7.25, 19.31], [-5.26, -10.91, 19.32], [-7.09, -7.15, 19.51], [-7.84, -6.06, 19.93], [-4.95, -6.28, 19.96], [-5.46, -2.62, 20.35], [-7.42, -4.89, 20.4], [-7.9, -1.2, 20.6], [-5.01, -1.42, 20.67], [-5.76, -0.31, 21.04], [-7.56, -9.7, 21.29], [-7.14, -0.24, 21.24], [-5.27, -11.02, 21.56], [-5.45, -4.49, 21.64], [-7.15, -8.67, 22.02], [-7.57, -12.4, 22.04], [-5.77, -8.59, 22.28], [-5.02, -7.53, 22.74], [-7.91, -7.65, 22.58], [-7.39, -4.04, 23.11], [-5.4, -6.34, 23.19], [-4.93, -2.58, 23.5], [-7.82, -2.85, 23.48], [-7.08, -1.77, 23.97], [-5.17, -11.26, 23.89], [-5.72, -1.72, 24.21], [-7.55, -12.53, 24.31], [-7.5, -5.96, 24.35], [-5.67, -10.3, 24.62], [-5.3, -0.69, 25.0], [-7.02, -10.28, 24.86], [-7.71, -9.25, 25.56], [-4.9, -9.23, 25.23], [-7.16, -7.98, 25.41], [-3.11, -8.44, 7.09], [-9.17, -6.91, 6.8], [-3.55, -7.21, 7.01], [-2.76, -6.05, 7.22], [-0.96, -2.64, 7.86], [-9.94, -6.1, 7.55], [-3.3, -3.89, 8.17], [-11.65, -10.14, 8.36], [-1.37, -1.58, 8.51], [-9.54, -5.29, 8.55], [-2.76, -1.44, 8.72], [-3.52, -0.33, 9.03], [-0.62, -0.55, 9.1], [-9.61, -9.97, 9.39], [-11.63, -12.23, 9.31], [-3.57, -8.67, 10.09], [-9.22, -8.82, 9.96], [-9.98, -7.78, 10.43], [-3.29, -3.94, 10.46], [-2.81, -7.63, 10.6], [-9.53, -5.27, 10.81], [-9.73, -11.9, 10.78], [-2.86, -2.95, 11.21], [-3.24, -6.56, 11.24], [-1.47, -2.86, 11.43], [-0.72, -1.77, 11.83], [-3.61, -1.98, 11.87], [-11.68, -11.43, 12.1], [-1.16, -0.58, 12.2], [-9.22, -10.04, 12.5], [-3.56, -10.26, 12.54], [-11.36, -9.17, 12.96], [-9.54, -5.41, 13.15], [-9.98, -9.07, 13.16], [-3.3, -6.74, 13.53], [-3.11, -0.18, 13.53], [-9.98, -4.41, 13.9], [-9.54, -8.07, 13.91], [-2.81, -4.31, 14.1], [-3.56, -3.22, 14.53], [-9.22, -3.44, 14.56], [-9.7, -12.86, 14.85], [-3.13, -2.04, 14.92], [-12.16, -11.46, 15.21], [-9.27, -11.68, 15.24], [-10.02, -10.59, 15.66], [-3.29, -6.83, 15.85], [-11.41, -10.49, 15.86], [-9.53, -8.16, 16.23], [-1.16, -1.6, 16.23], [-2.85, -5.83, 16.61], [-3.29, -9.49, 16.62], [-10.02, -5.73, 16.8], [-9.27, -4.64, 17.23], [-3.61, -4.86, 17.26], [-3.13, -1.15, 17.55], [-1.15, -3.46, 17.62], [-9.22, -12.88, 17.91], [-12.11, -13.1, 17.94], [-11.36, -12.01, 18.37], [-9.54, -8.25, 18.56], [-9.98, -11.91, 18.57], [-3.3, -9.58, 18.94], [-3.11, -3.02, 18.94], [-9.98, -7.25, 19.31], [-9.54, -10.91, 19.32], [-2.81, -7.15, 19.51], [-3.56, -6.06, 19.93], [-9.22, -6.28, 19.96], [-1.17, -2.62, 20.31], [-3.14, -4.89, 20.4], [-3.63, -1.21, 20.63], [-0.73, -1.42, 20.64], [-1.49, -0.32, 21.04], [-3.3, -9.69, 21.29], [-2.86, -0.25, 21.25], [-9.51, -11.04, 21.56], [-9.72, -4.47, 21.62], [-2.87, -8.71, 22.07], [-11.87, -12.39, 22.02], [-10.04, -8.59, 22.27], [-9.29, -7.5, 22.68], [-3.63, -7.79, 22.79], [-3.14, -4.02, 23.08], [-9.71, -6.35, 23.22], [-9.19, -2.57, 23.35], [-3.56, -2.85, 23.51], [-2.78, -1.77, 23.93], [-9.49, -11.31, 23.89], [-1.41, -1.74, 24.1], [-11.85, -12.49, 24.25], [-3.18, -5.93, 24.3], [-9.93, -10.29, 24.58], [-0.95, -0.73, 24.91], [-11.33, -10.12, 24.64], [-3.5, -9.15, 25.25], [-9.17, -9.28, 25.2], [-2.94, -8.07, 25.85], [-11.89, -12.27, 39.26], [-8.9, -2.25, 39.28], [-3.34, -0.92, 38.99], [-6.31, -11.0, 39.03], [-5.48, -0.09, 38.25], [-1.24, -0.05, 38.26], [-7.66, -0.85, 37.39], [-1.97, -2.31, 37.36], [-7.69, -12.24, 37.19], [-4.59, -11.09, 37.17], [-5.56, -0.16, 35.95], [-1.29, -0.17, 35.95], [-7.71, -1.16, 34.67], [-2.27, -2.36, 34.7], [-7.73, -12.56, 34.5], [-4.88, -11.13, 34.5], [-5.61, -8.96, 33.62], [-1.34, -0.2, 33.62], [-12.0, -12.56, 32.74], [-9.16, -2.38, 32.73], [-3.44, -1.16, 32.56], [-6.55, -11.12, 32.54], [-1.26, -0.15, 31.28], [-5.54, -0.13, 31.3], [-11.91, -12.26, 30.0], [-8.79, -2.32, 30.05], [-3.36, -0.82, 29.83], [-6.29, -11.03, 29.79], [-5.47, -0.13, 28.98], [-1.18, -0.09, 28.94], [-7.49, -0.91, 28.14], [-2.03, -2.35, 28.23], [-7.51, -12.34, 27.79], [-4.58, -11.07, 27.94], [-9.74, -13.06, 26.65], [-0.89, -0.85, 26.69], [-3.34, -3.52, 39.26], [-4.63, -6.62, 39.28], [-7.62, -5.3, 38.99], [-6.31, -2.25, 39.03], [-9.75, -4.47, 38.25], [-5.52, -4.43, 38.26], [-3.38, -5.23, 37.39], [-6.24, -6.69, 37.36], [-7.69, -3.49, 37.19], [-4.59, -2.34, 37.17], [-9.84, -4.54, 35.95], [-5.56, -4.55, 35.95], [-3.44, -5.54, 34.67], [-6.55, -6.74, 34.7], [-7.73, -3.81, 34.5], [-4.88, -2.38, 34.5], [-5.61, -0.2, 33.62], [-5.61, -4.58, 33.62], [-3.45, -3.81, 32.74], [-4.88, -6.75, 32.73], [-7.71, -5.54, 32.56], [-6.55, -2.37, 32.54], [-5.56, -4.52, 31.34], [-9.85, -4.51, 31.32], [-3.41, -3.48, 30.11], [-4.53, -6.65, 30.15], [-7.68, -5.17, 29.92], [-6.21, -2.32, 29.88], [-9.76, -4.42, 29.03], [-5.44, -4.45, 29.05], [-3.28, -5.24, 28.18], [-6.28, -6.44, 28.3], [-7.57, -3.59, 27.84], [-4.59, -2.35, 27.93], [-1.43, -4.18, 26.52], [-5.27, -4.76, 26.58], [-7.62, -7.9, 39.26], [-8.9, -11.0, 39.28], [-3.34, -9.67, 38.99], [-10.59, -6.63, 39.03], [-5.48, -8.84, 38.25], [-9.79, -8.8, 38.26], [-7.66, -9.6, 37.39], [-10.52, -11.07, 37.36], [-3.41, -7.87, 37.19], [-8.87, -6.71, 37.17], [-5.56, -8.91, 35.95], [-9.84, -8.93, 35.95], [-7.71, -9.91, 34.67], [-10.83, -11.12, 34.7], [-3.45, -8.19, 34.5], [-9.16, -6.75, 34.5], [-9.89, -4.58, 33.62], [-9.89, -8.95, 33.62], [-7.72, -8.18, 32.74], [-9.16, -11.13, 32.73], [-3.44, -9.91, 32.56], [-2.27, -6.74, 32.54], [-9.81, -8.94, 31.27], [-5.59, -8.92, 31.26], [-7.71, -7.93, 29.92], [-8.87, -11.08, 29.92], [-3.38, -9.65, 29.84], [-10.45, -6.66, 29.87], [-5.5, -8.8, 28.89], [-9.81, -8.87, 28.91], [-7.67, -9.66, 27.94], [-10.54, -10.99, 27.95], [-3.42, -7.84, 28.08], [-8.83, -6.3, 27.8], [-5.86, -8.17, 26.62], [-9.82, -8.36, 26.65]], "relaxed_positions_A": [[-7.39, -8.44, 7.09], [-4.89, -6.91, 6.8], [-7.83, -7.21, 7.01], [-7.03, -6.05, 7.22], [-5.24, -2.64, 7.86], [-5.67, -6.1, 7.55], [-7.57, -3.89, 8.17], [-7.38, -10.14, 8.36], [-5.65, -1.58, 8.51], [-5.26, -5.29, 8.55], [-7.04, -1.44, 8.72], [-7.8, -0.33, 9.03], [-4.9, -0.55, 9.1], [-5.34, -9.97, 9.39], [-7.36, -12.23, 9.31], [-7.84, -8.67, 10.09], [-4.95, -8.82, 9.96], [-5.7, -7.78, 10.43], [-7.57, -3.94, 10.46], [-7.08, -7.63, 10.6], [-5.25, -5.27, 10.81], [-5.45, -11.9, 10.78], [-7.13, -2.95, 11.21], [-7.52, -6.56, 11.24], [-5.75, -2.86, 11.43], [-4.99, -1.77, 11.83], [-7.89, -1.98, 11.87], [-7.41, -11.43, 12.1], [-5.43, -0.58, 12.2], [-4.95, -10.04, 12.5], [-7.84, -10.26, 12.54], [-7.09, -9.17, 12.96], [-5.26, -5.41, 13.15], [-5.7, -9.07, 13.16], [-7.58, -6.74, 13.53], [-7.39, -0.18, 13.53], [-5.7, -4.41, 13.9], [-5.26, -8.07, 13.91], [-7.09, -4.31, 14.1], [-7.84, -3.22, 14.53], [-4.95, -3.44, 14.56], [-5.43, -12.86, 14.85], [-7.4, -2.04, 14.92], [-7.88, -11.46, 15.21], [-4.99, -11.68, 15.24], [-5.74, -10.59, 15.66], [-7.57, -6.83, 15.85], [-7.13, -10.49, 15.86], [-5.25, -8.16, 16.23], [-5.44, -1.6, 16.23], [-7.13, -5.83, 16.61], [-7.57, -9.49, 16.62], [-5.74, -5.73, 16.8], [-4.99, -4.64, 17.23], [-7.88, -4.86, 17.26], [-7.4, -1.15, 17.55], [-5.43, -3.46, 17.62], [-4.95, -12.88, 17.91], [-7.84, -13.1, 17.94], [-7.09, -12.01, 18.37], [-5.26, -8.25, 18.56], [-5.7, -11.91, 18.57], [-7.58, -9.58, 18.94], [-7.39, -3.02, 18.94], [-5.7, -7.25, 19.31], [-5.26, -10.91, 19.32], [-7.09, -7.15, 19.51], [-7.84, -6.06, 19.93], [-4.95, -6.28, 19.96], [-5.44, -2.62, 20.29], [-7.4, -4.88, 20.34], [-7.88, -1.2, 20.59], [-4.99, -1.42, 20.64], [-5.74, -0.32, 21.03], [-7.57, -9.68, 21.26], [-7.13, -0.24, 21.23], [-5.25, -11.01, 21.6], [-5.48, -4.46, 21.7], [-7.15, -8.65, 21.98], [-7.56, -12.38, 22.0], [-5.77, -8.56, 22.21], [-5.02, -7.5, 22.68], [-7.91, -7.62, 22.53], [-7.45, -4.02, 23.03], [-5.43, -6.32, 23.14], [-4.97, -2.57, 23.39], [-7.87, -2.83, 23.42], [-7.11, -1.75, 23.87], [-5.19, -11.25, 23.86], [-5.75, -1.7, 24.12], [-7.55, -12.48, 24.31], [-7.5, -5.95, 24.38], [-5.67, -10.27, 24.6], [-5.31, -0.69, 24.91], [-7.0, -10.26, 24.89], [-7.69, -9.23, 25.65], [-4.87, -9.19, 25.12], [-7.13, -7.95, 25.39], [-3.11, -8.44, 7.09], [-9.17, -6.91, 6.8], [-3.55, -7.21, 7.01], [-2.76, -6.05, 7.22], [-0.96, -2.64, 7.86], [-9.94, -6.1, 7.55], [-3.3, -3.89, 8.17], [-11.65, -10.14, 8.36], [-1.37, -1.58, 8.51], [-9.54, -5.29, 8.55], [-2.76, -1.44, 8.72], [-3.52, -0.33, 9.03], [-0.62, -0.55, 9.1], [-9.61, -9.97, 9.39], [-11.63, -12.23, 9.31], [-3.57, -8.67, 10.09], [-9.22, -8.82, 9.96], [-9.98, -7.78, 10.43], [-3.29, -3.94, 10.46], [-2.81, -7.63, 10.6], [-9.53, -5.27, 10.81], [-9.73, -11.9, 10.78], [-2.86, -2.95, 11.21], [-3.24, -6.56, 11.24], [-1.47, -2.86, 11.43], [-0.72, -1.77, 11.83], [-3.61, -1.98, 11.87], [-11.68, -11.43, 12.1], [-1.16, -0.58, 12.2], [-9.22, -10.04, 12.5], [-3.56, -10.26, 12.54], [-11.36, -9.17, 12.96], [-9.54, -5.41, 13.15], [-9.98, -9.07, 13.16], [-3.3, -6.74, 13.53], [-3.11, -0.18, 13.53], [-9.98, -4.41, 13.9], [-9.54, -8.07, 13.91], [-2.81, -4.31, 14.1], [-3.56, -3.22, 14.53], [-9.22, -3.44, 14.56], [-9.7, -12.86, 14.85], [-3.13, -2.04, 14.92], [-12.16, -11.46, 15.21], [-9.27, -11.68, 15.24], [-10.02, -10.59, 15.66], [-3.29, -6.83, 15.85], [-11.41, -10.49, 15.86], [-9.53, -8.16, 16.23], [-1.16, -1.6, 16.23], [-2.85, -5.83, 16.61], [-3.29, -9.49, 16.62], [-10.02, -5.73, 16.8], [-9.27, -4.64, 17.23], [-3.61, -4.86, 17.26], [-3.13, -1.15, 17.55], [-1.15, -3.46, 17.62], [-9.22, -12.88, 17.91], [-12.11, -13.1, 17.94], [-11.36, -12.01, 18.37], [-9.54, -8.25, 18.56], [-9.98, -11.91, 18.57], [-3.3, -9.58, 18.94], [-3.11, -3.02, 18.94], [-9.98, -7.25, 19.31], [-9.54, -10.91, 19.32], [-2.81, -7.15, 19.51], [-3.56, -6.06, 19.93], [-9.22, -6.28, 19.96], [-1.15, -2.61, 20.27], [-3.12, -4.88, 20.35], [-3.61, -1.21, 20.59], [-0.72, -1.42, 20.63], [-1.47, -0.32, 21.01], [-3.31, -9.67, 21.25], [-2.85, -0.24, 21.23], [-9.5, -11.03, 21.59], [-9.75, -4.45, 21.69], [-2.87, -8.68, 22.01], [-11.84, -12.38, 22.0], [-10.04, -8.56, 22.19], [-9.29, -7.48, 22.63], [-3.63, -7.73, 22.69], [-3.18, -4.02, 23.02], [-9.73, -6.33, 23.16], [-9.24, -2.53, 23.28], [-3.6, -2.84, 23.45], [-2.82, -1.76, 23.87], [-9.44, -11.27, 23.85], [-1.45, -1.73, 24.08], [-11.85, -12.47, 24.28], [-3.18, -5.92, 24.38], [-9.9, -10.25, 24.55], [-1.0, -0.72, 24.88], [-11.31, -10.11, 24.52], [-3.48, -9.11, 25.09], [-9.16, -9.24, 25.17], [-2.91, -8.01, 25.61], [-11.89, -12.25, 39.29], [-8.9, -2.23, 39.31], [-3.35, -0.9, 39.02], [-6.31, -10.98, 39.06], [-5.48, -0.07, 38.28], [-1.24, -0.03, 38.28], [-7.66, -0.83, 37.42], [-1.97, -2.29, 37.38], [-7.69, -12.22, 37.22], [-4.59, -11.07, 37.2], [-5.57, -0.14, 35.97], [-1.29, -0.15, 35.98], [-7.72, -1.14, 34.7], [-2.28, -2.34, 34.73], [-7.73, -12.54, 34.53], [-4.88, -11.11, 34.53], [-5.61, -8.93, 33.64], [-1.34, -0.18, 33.65], [-12.0, -12.54, 32.77], [-9.16, -2.35, 32.76], [-3.44, -1.14, 32.59], [-6.55, -11.1, 32.57], [-1.24, -0.1, 31.31], [-5.55, -0.1, 31.3], [-11.91, -12.29, 29.92], [-8.82, -2.27, 30.03], [-3.37, -0.77, 29.83], [-6.36, -11.04, 29.83], [-5.51, -0.13, 28.97], [-1.22, -0.08, 29.0], [-7.55, -0.94, 28.0], [-2.05, -2.28, 28.21], [-7.57, -12.27, 27.77], [-4.64, -11.0, 27.97], [-9.81, -13.12, 26.62], [-1.11, -0.5, 26.68], [-3.34, -3.5, 39.29], [-4.63, -6.6, 39.31], [-7.62, -5.28, 39.02], [-6.31, -2.23, 39.06], [-9.76, -4.45, 38.28], [-5.52, -4.41, 38.28], [-3.39, -5.21, 37.42], [-6.24, -6.67, 37.38], [-7.69, -3.47, 37.22], [-4.59, -2.31, 37.2], [-9.84, -4.51, 35.97], [-5.57, -4.53, 35.98], [-3.44, -5.51, 34.7], [-6.55, -6.72, 34.73], [-7.73, -3.79, 34.53], [-4.88, -2.35, 34.53], [-5.61, -0.18, 33.64], [-5.62, -4.56, 33.65], [-3.45, -3.79, 32.77], [-4.88, -6.73, 32.76], [-7.72, -5.51, 32.59], [-6.55, -2.35, 32.57], [-5.56, -4.46, 31.36], [-9.83, -4.48, 31.35], [-3.39, -3.51, 30.11], [-4.55, -6.6, 30.17], [-7.69, -5.1, 29.96], [-6.27, -2.28, 29.89], [-9.8, -4.38, 29.06], [-5.46, -4.42, 29.09], [-3.29, -5.24, 28.17], [-6.39, -6.43, 28.39], [-7.58, -3.57, 27.83], [-4.59, -2.34, 28.0], [-1.42, -4.2, 26.54], [-5.36, -4.86, 26.65], [-7.62, -7.87, 39.29], [-8.9, -10.98, 39.31], [-3.35, -9.65, 39.02], [-10.59, -6.6, 39.06], [-5.48, -8.82, 38.28], [-9.8, -8.78, 38.28], [-7.66, -9.58, 37.42], [-10.52, -11.04, 37.38], [-3.41, -7.84, 37.22], [-8.87, -6.69, 37.2], [-5.57, -8.89, 35.97], [-9.84, -8.9, 35.98], [-7.72, -9.89, 34.7], [-10.83, -11.09, 34.73], [-3.45, -8.16, 34.53], [-9.16, -6.73, 34.53], [-9.89, -4.56, 33.64], [-9.89, -8.93, 33.65], [-7.73, -8.16, 32.77], [-9.16, -11.11, 32.76], [-3.44, -9.89, 32.59], [-2.27, -6.72, 32.57], [-9.83, -8.91, 31.27], [-5.58, -8.9, 31.27], [-7.73, -7.99, 29.89], [-8.91, -11.04, 29.85], [-3.39, -9.67, 29.85], [-10.43, -6.63, 29.89], [-5.54, -8.76, 28.89], [-9.83, -8.83, 28.87], [-7.67, -9.64, 27.82], [-10.57, -10.98, 27.86], [-3.44, -7.8, 28.14], [-8.86, -6.3, 27.81], [-5.78, -7.96, 26.58], [-9.88, -8.25, 26.58]], "largest_force_eV_per_A": 0.069}, "notes_on_the_results": {"warnings": ["CaB₂O₄'s bare levels, and so the dipole, are those of its partly filled plane, and may be far from a real surface's. So may the line-up, where the crystals hardly bond.", "Alone, the slab of FeAl₃Si₂ has rearranged, moving an atom of Al by 2.8 Å. Its bare levels are that slab's, and the work is measured against it.", "The joined cell is the search's own, and wasn't started again from the lower bare film, so it may not be the lowest. A lower one would have a higher work, and could have another line-up and dipole.", "The comparison with measurements had each search's own bare slabs and joined cell, so it doesn't test a work that is found this way."]}, "run_times": ["structure search with the learned potential PET-MAD and D3 (304 atoms): 2,314 s on 16 vCPUs (AMD EPYC).", "r²SCAN+rVV10 potentials and edges of a bulk crystal in our DFT code (28 atoms): 9 s on 16 vCPUs (AMD EPYC).", "HSE06 band edges of a bulk crystal in our DFT code (28 atoms): 10 s on 60 vCPUs (AMD EPYC).", "r²SCAN+rVV10 relaxation of a slab in our DFT code, 7 runs (108 to 304 atoms): 50 to 3,559 s each on 16 vCPUs (AMD EPYC, Intel Xeon).", "r²SCAN+rVV10 single point of a slab in our DFT code, 3 runs (304 atoms): 339 to 568 s each on 60 vCPUs (AMD EPYC).", "r²SCAN+rVV10 single point of a slab in our DFT code, 4 runs (108 to 196 atoms): 64 to 307 s each on 16 vCPUs (AMD EPYC).", "r²SCAN+rVV10 relaxation of the film that starts from the table's slab in our DFT code (108 atoms): 178 s on 16 vCPUs (Intel Xeon).", "r²SCAN+rVV10 single point of the film that starts from the table's slab in our DFT code (108 atoms): 104 s on 16 vCPUs (Intel Xeon).", "HSE06 band edges of CaB₂O₄, at listed points and over the zone, in our DFT code (28 atoms): 17 s on 16 vCPUs (AMD EPYC)."]}